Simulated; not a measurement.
{"reaction": "Al(CH3)2Cl + Al(CH3)2Cl → Al(CH3)Cl2 + Al(CH3)3", "what": "Exchange of ligands in the gas: CH3 on Al changes places with Cl on the Al of Al(CH3)2Cl.", "about": "One reaction of two uncharged molecules in the gas. The first is a precursor for atomic layer or chemical vapour deposition, a fragment of one or the product of its earlier exchanges, and the other a co-reactant, etchant, by-product or radical that it may meet. Such reactions run where doses overlap, and are only analogues of those on a surface. The reaction was listed by rule, so the same pair may react faster in another way, and its molecules may never have been made. Each is taken as a monomer, though some, such as BH3 and many of Al's, dimerise. Formulas show which atoms are joined, and no multiple bonds.", "method": {"program": "PySCF 2.15.1, in Gaussian basis sets with density fitting. Elements beyond Kr have scalar-relativistic core potentials, and lighter ones no relativity.", "search": "The learned potential OrbMol-v2 searched each molecule's shapes, conformers and spins. It sought the path from random guesses with the bonds half made, and by drawing the free molecules together, and followed each saddle down on both sides. Isomers of one complex are taken to interconvert freely.", "structures": "The lowest few forms of each molecule and the lowest path's saddles were relaxed in ωB97X-D3(BJ), in def2-TZVP with def2-SVP on C and H. So were that path's intermediates, and the reactants' complex and the deepest one where the potential binds them by over 34 kJ/mol, in one whole spin. That functional also gave the harmonic vibrations (by finite differences), the dipoles, the Mayer bond orders and the Hirshfeld charges, whose free atoms are spherical, spin-restricted Hartree–Fock ones.", "energies": "Single points on those structures in def2-TZVPD, with no counterpoise correction. ωB97M-V is the main method, and each molecule has the spin that is lowest in it. Open shells are unrestricted, and so is a singlet saddle, pair's complex or molecule with a partly filled d shell, where ωB97X-D3(BJ) finds that lower. Those states were tested for stability only in that functional, from which the others start. The d⁰ molecules of Cr, Ru and Os were tested too, unless a doubt says otherwise, but are taken as open shells only where all four functionals prefer that by 8 kJ/mol or more, since exact exchange favours it. Other singlet molecules are restricted and untested. r²SCAN has no exact exchange, and usually puts barriers too low. Spin–orbit coupling is left out, but for the levels of free O, OH and halogen atoms, which are from separate first-order PBE0 runs in our DFT code.", "CCSD(T)": "On restricted Hartree–Fock orbitals with a frozen core, in def2-TZVPP, plus MP2's change on going to def2-QZVPP. It isn't extrapolated to a complete basis. Transition metals' outer s and p shells, and the d shells of Ga to Br and In to I, are correlated in these valence bases with no counterpoise correction, which overbinds their saddles and complexes (by up to 26 kJ/mol, or 39%, in a few tests in MP2).", "thermal_terms": "Ideal gases at 1 bar, of rigid rotors with unscaled harmonic vibrations, each in one conformer. The entropy of modes under about 100 cm⁻¹ is damped by Grimme's formula. All the methods share these terms.", "rates": "Transition-state theory from the free reactants over each saddle, with Eckart's tunnelling. That is in series with their meeting, as hard spheres 5 Å across, and with the products' parting, by detailed balance with such a meeting (or for a single product, with its falling apart at kT/h). They're forward rates, in the limit of high pressure, with any complex in a steady state. An error of 10 kJ/mol changes one eightfold at 300 °C. The shared entropies' error can be tenfold too, and isn't in the spread."}, "known_errors": ["Against measurements on small molecules, ωB97M-V missed three of our five marks. Its reaction enthalpies are off by 7 kJ/mol on average (8%) in 27 cases with no transition metal, which passed, and by 20 (24%) in 14 with one, which missed. Its 16 rates of abstraction are off threefold on average, which passed. Its 12 other rates are off twentyfold, and their changes between like cases by 106%, which missed. The worst are its only two of transition metals: Ti(NMe2)4 with NH3 is ten million times too slow, for no known reason, and Fe(CO)4 with H2, which changes spin, 20,000 times too fast. Its 20 activation energies are off by 7 kJ/mol (42%), which missed. In that order CCSD(T), which lacks that Ti case, is off by 6%, 16%, elevenfold, eightfold and 21%. Four more cases have no calculated rate. Nearly all the rates are of silanes and germanes, and none is of Mo, W, Ru, Rh or Ir, nor of an exchange between centres, a silylation, an addition to an oxo or a transfer of O.", "In 47 random cases with a rate, most of them small, a separate search from other random starts gave one over ten times higher in 1 (2%), by 300,000 times, and over ten times lower in 2.", "DFT refines only the potential's lowest saddle for a stage, unless that fails. "], "molecules": {"Al(CH3)2Cl": {"spin": "singlet", "reacting_bonds": ["Al–C 1.94 Å, order 1.10", "Al–Cl 2.11 Å, order 1.14"], "charges_e": ["Al +0.58"], "dipole_D": 2.18, "symmetry_number": 2}, "Al(CH3)Cl2": {"spin": "singlet", "reacting_bonds": ["Al–Cl 2.09 Å, order 1.21"], "charges_e": ["Al +0.56"], "dipole_D": 2.13, "symmetry_number": 2}, "Al(CH3)3": {"spin": "singlet", "reacting_bonds": ["Al–C 1.96 Å, order 1.05"], "dipole_D": 0.01, "symmetry_number": 6}}, "reaction_enthalpy_at_298_K_kJ_mol": {"ωB97M-V": 17.8, "PW6B95-D3(BJ)": 17.8, "PBE0-D3(BJ)": 17.9, "r²SCAN-D4": 17.3, "CCSD(T)": 16.3, "range": "1.6 kJ/mol, 9% of their mean size", "signs": "agree"}, "of_which_zero_point_kJ_mol": -0.8, "reaction_entropy_at_298_K_J_mol_K": -9.1, "ωB97M-V_reaction_free_energy_at_1_bar_kJ_mol": {"100 °C": 21.2, "200 °C": 22.1, "300 °C": 23.0, "400 °C": 23.8}, "paths": [{"whole_spin": "singlet", "tries": 64, "path": "The lowest found. A lower one may exist.", "stages": [{"no_barrier": "On the potential the free reactants can fall together into the products' complex with no barrier. ωB97X-D3(BJ) single points at 22 places on that approach, from +2 to -125 kJ/mol over those molecules in their lowest spins, show none over 4 kJ/mol, though one between two of them wouldn't show, and that functional and basis tend to bind more than ωB97M-V does."}], "lowest_complexes_found": [{"what": "the reactants' complex", "enthalpy_over_the_free_reactants_at_298_K_kJ_mol": {"ωB97M-V": -128.5, "PW6B95-D3(BJ)": -131.5, "PBE0-D3(BJ)": -132.4, "r²SCAN-D4": -130.4, "range": "3.9 kJ/mol, 3% of their mean size", "signs": "agree"}, "entropy_at_298_K_J_mol_K": -192.2, "parting": ["Al–C 1.94 Å, order 1.13", "Al–Cl 2.30 Å, order 0.62"], "forming": ["Al–Cl 2.30 Å, order 0.62", "Al–C 4.22 Å, order 0.00"], "other_bonds_between_the_two": ["Cl–Al 2.30 Å, order 0.62"], "charge_on_the_first_reactants_atoms_e": 0.0}]}], "rates": {"no_saddle": "The methods enter only by the reaction's free energy, so their agreement says nothing of the rate's error.", "°C": [100, 200, 300, 400], "log10_rate_constant_cm3_per_molecule_and_s": {"ωB97M-V": [-12.4, -11.9, -11.5, -11.2], "PW6B95-D3(BJ)": [-12.4, -11.9, -11.5, -11.2], "PBE0-D3(BJ)": [-12.5, -11.9, -11.5, -11.2], "r²SCAN-D4": [-12.4, -11.8, -11.4, -11.2], "CCSD(T)": [-12.2, -11.7, -11.3, -11.1], "range": [0.3, 0.2, 0.2, 0.1]}, "ωB97M-V_log10_chance_per_collision": [-2.7, -2.1, -1.8, -1.5], "ωB97M-V_limited_at_300_°C_by": "the products' parting, so this is only a ceiling, and the need to line up can make the real rate far lower"}, "run_times": ["search over shapes, conformers and spins, with the learned potential OrbMol-v2, 3 runs (7 to 13 atoms): 21 to 28 s each on 4 vCPUs (AMD EPYC).", "ωB97X-D3(BJ) relaxations and vibrations, and single points in four functionals, in PySCF, 3 runs (7 to 13 atoms): 96 to 320 s each on 4 vCPUs (AMD EPYC).", "search for a reaction's path, with the learned potential OrbMol-v2 (20 atoms): 525 s on 16 vCPUs (AMD EPYC).", "ωB97X-D3(BJ) single points along a path, in PySCF (20 atoms): 321 s on 8 vCPUs (Intel Xeon).", "ωB97X-D3(BJ) relaxation of a complex, its vibrations, and single points in four functionals, in PySCF (20 atoms): 1,537 s on 8 vCPUs (AMD EPYC).", "CCSD(T) in a triple-zeta basis, and MP2 in that and a quadruple-zeta one, in PySCF, 3 runs (7 to 13 atoms): 114 to 398 s each on 8 vCPUs (AMD EPYC)."]}